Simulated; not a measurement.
{"formula": "Pd2MnAl", "space_group": "Fm-3m", "property": "magnetic ground state among collinear orders", "method": {"name": "r²SCAN", "program": "dft", "known_error": "On metals of V to Ni other than oxides and halides in our tests, it told rightly whether a magnet has a net moment or is an antiferromagnet in 82 of 96, made strong magnets' net moments 14% too large on average, and gave moments to 13 of 22 that have no magnetic order. Its competing phases and elements may have used any of our builds. Put on one zero, their energies agreed within 0.13 meV per atom in nine of ten, but about one magnetic run in fifty ended in another state."}, "notes": ["The moments are spins alone, and a site's is that within a sphere whose radius is about 0.4 of its atom's shortest bond.", "Moments that are too large can reverse the polarisation's sign, as they do in iron.", "In our tests r²SCAN made most magnetic metals' net moments too large, a few by over half. A weak moment can be several times too large, and even a large one may not be real."], "caution": "Some of these results are doubtful; see the notes after them.", "structure": {"cell": {"a": 6.151}, "sites": [["Pd", "8c", 0.25, 0.25, 0.25], ["Mn", "4a", 0, 0, 0], ["Al", "4b", 0.5, 0.5, 0.5]], "relaxed_in": "r²SCAN", "starting_structure": "a guess, made by putting other elements into a known structure and scaling its cell"}, "values": {"magnetic_order": "ferromagnetic", "kind_of_order_is_decided_in_this_method": false, "net_moment_μB_per_formula_unit": 4.37, "magnetisation_T": 0.88, "site_moments_μB": {"Pd": 0.15, "Mn": 4.07, "Al": -0.04}, "spin_polarisation_at_fermi_level_percent": -19, "list_of_orders": [{"order": "parallel spins", "energy_meV_per_magnetic_atom": 0}, {"order": "spins opposed in 2/3 of the Mn–Mn pairs at 4.35 Å and 1/3 at 6.15 Å", "energy_meV_per_magnetic_atom": 2.6}, {"order": "spins opposed in half of the Mn–Mn pairs at 4.35 Å and all at 6.15 Å", "energy_meV_per_magnetic_atom": 10.2}, {"order": "spins opposed in 1/3 of the Mn–Mn pairs at 4.35 Å and 1/3 at 6.15 Å", "energy_meV_per_magnetic_atom": 30}]}, "measured": ["Measured on Pd2MnAl (cubic, Pm-3m): ordered moment 4.4 μB (for Mn, 4.2 K).", "Measured on Pd2MnAl (phase not stated): ordered moment 4.4 μB (for Mn, disordered, neutron diffraction)."], "ground_state": {"method": "r²SCAN", "program": "dft", "energy_above_hull_meV_per_atom": 17}, "notes_on_the_results": {"notes": ["By their coarse meshes of k-points, the list's energies can be several meV off.", "The polarisation is averaged over about 0.1 eV, and is negative since it favours the minority spin.", "The crystal's relaxation began in space group I4/mmm with 4 atoms in the primitive cell, and ended within 0.03 Å of the higher symmetry of space group Fm-3m.", "The magnetic order is undecided, since the lowest states are too close to rank with confidence. One of them has opposed spins and no net moment, and the values are for another.", "This is the lowest state found from nine collinear starts. The list's distances and energies, per Mn, are from rougher runs with fewer k-points, on the structure relaxed from parallel spins. With the two compared states relaxed and with the full k-points, the best other state lies 0.2 meV per Mn higher. The best other state turns over less often than the simplest orders do, as with two layers up and two down, or unevenly, as with one spin in four. Against parallel spins, the lowest of the simplest lies at +14.1 meV per Mn with the full k-points. The list leaves out further states, from +40 up."]}}